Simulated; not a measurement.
{"film": "amorphous Sn–Zn oxide (Sn:Zn = 1:1)", "defect": "an oxygen vacancy", "series": "Oxygen vacancies in amorphous Sn–Zn oxide (Sn:Zn = 1:1), from site to site", "method": "Plane-wave PAW DFT in our DFT code, at the one k-point (¼, ¼, ¼) and at the film's own fixed lattice. r²SCAN found the structures, with the middle of a smooth cutoff at 330 eV in the searches and then at 540 eV. HSE06, DD-PBE0 and HISS are single points at those structures, at 510 eV. DD-PBE0 has 1/ε∞ = 0.263 of exact exchange, by the film's calculated ε∞, and HISS is a double range-separated hybrid. An even number of electrons was relaxed without spin, and then tested for a lower magnetic state in r²SCAN, but in the hybrids only at saddles with a narrow gap. \"HSE06, relaxed\" is no single point, but has each structure converged again in HSE06. At each charge DFT relaxed starting structures about the site, and for a full shell that stayed there a learned potential proposed more. The lowest form at the site was taken, which needn't be the lowest in the cell. Where hops were searched, it then settled, step by step, into any lower minimum that it reaches with its electrons kept, either over less than 0.2 eV or, if that minimum is no hop away, by a way no higher than its lowest hop. Values are for the settled form unless they say otherwise. A vacancy lies at that O site of the perfect film which is left over when all O are matched to those by the least movement, so it can move while trapped electrons stay on some of the same metals. An ionised one often settles at another site, and its main level then includes that move. Annealing, which wasn't done, would let an ionised one find lower sites and the glass close up further about it, and so raise its levels. Where no other start held two electrons, some moved metals or an O by 1 to 3 Å to make room for them, and how fast such a form arises is unknown. A hop moves an O or H by over 1.5 Å to another site, or changes what an H is bonded to. It keeps any trapped electrons at every minimum and saddle on its way, and in r²SCAN has a barrier back of at least 0.15 eV. Its barrier is r²SCAN's highest saddle over the start, with no zero-point energy or correction for images. Where it has several, those within 0.1 eV of that one were tested too, and some lower ones, as where its prefactor is large. Its rate adds the waiting time over any of them that lengthens the wait by a quarter or more in some method. An untested one may still be the slowest. A rate is along that one way, and counts no time in any minimum but the start. A hop's end may fall further. A single hop may be undone, so these aren't the activation energies of diffusion. Climbing-image nudged elastic bands (NEBs) ran towards the likeliest neighbouring minima. A saddle was sought at each hump, and any that converged was relaxed down both sides, until saddles, or NEBs with no hump, joined the two ends, or a few rounds had run. The lowest hops found are given, with each sort of end in turn. Rates are from harmonic transition-state theory with quantum modes and no thermal expansion, times Skodje and Truhlar's tunnelling factor for a parabolic barrier. A prefactor is one saddle's rate divided by exp(−barrier/kT), so it includes the zero-point energy, which the barrier leaves out. Every method's rate has r²SCAN's prefactor, in which any other mode within 15 cm⁻¹ of zero counts as 15. The modes are the whole cell's, at the lower cutoff. Structures and charges are r²SCAN's. A metal counts as bonded to O and to H within 2.6 and 2.35 Å for Sn and 2.5 and 2.25 Å for Zn. A bond to O is broken or made if it passes that by 0.15 Å on both sides. Coordinates are in Å from the O, the vacant site, the H or the middle of two H.", "film's_making": "The film is modelled by 6 cubic and periodic cells of 155 atoms, with no surface and no hydrogen of their own. They're fully oxidised (Sn at +4, Zn at +2), so no cation dopes them, and they have no carriers. A learned potential cooled each from a melt, at 30 K/ps from 1,900 to 700 K, at no pressure. Its cations began mixed at random, and cells so small can't show whether they would separate. r²SCAN relaxed the cells to zero pressure, though a cube keeps a shear stress, mostly of 1 to 2 GPa, and aged them: it put a vacancy (neutral, and +2) or a proton at each O, or a hydride beside each metal atom, relaxed, undid that and relaxed again, and kept forms that were over 0.04 eV lower with no O–O or metal–metal bond. A wider search can still find lower ones. A sputtered or ALD film isn't made so, and its structure may differ.", "known_errors": "A random sample of defects was repeated, across some tens of amorphous oxides of In or Sn with various other cations. At the same structures, 55 r²SCAN barriers differed in VASP by 0.04 eV (root mean square; 5% of their mean). Against the RPA at the same structures, 227 barriers differed by 14% of their mean in r²SCAN, 8% in HSE06, 7% in DD-PBE0 and 18% in HISS (root mean squares). On average r²SCAN's were 7% lower, and HISS's 7% higher. The following tests are of the same methods in amorphous In–Ga–Zn oxides, and not in this film. At 34 sites r²SCAN's search was repeated with twice the effort and another seed. Of their 50 lowest barriers, 37 stayed within 0.05 eV. The rest moved by a median of 24%, and three several-fold, mostly as the defect began in another form. At the full cutoff and with opposite finite differences, 12 hops' r²SCAN prefactors moved by 0.08 of a decade (root mean square; 20%), but the harmonic approximation itself wasn't tested. Converged again in cells eight times as large, in r²SCAN at the lower cutoff, 61 barriers moved by 0.10 eV (root mean square; 12% of their mean), and most where the defect rearranges the film widely. Nine more had saddles whose filled level lay over r²SCAN's conduction edge or within 0.3 eV of it, and at least four of those ionised. Even with their electrons kept at the defect, the nine fell by 25% on average (17% in HSE06 at those structures), and two by over 75%. ", "lab_check": "Nothing that this method gives for defects in this film has been checked against measurements. Against six measured amorphous oxides with Sn or Mg, HSE06's gaps were on average 31% too narrow, and HISS's and DD-PBE0's 12 and 15% off (root mean squares). What follows is of the same method in oxides of In, Ga and Zn alone. We found no measured barrier or rate that is known to be this defect's, so these values are unchecked. Models of films' anneals and transistors' drift that were built on like calculations have missed their tests against measurements.", "cell": {"atoms": "Sn31 Zn31 O93", "side_Å": 12.42, "film's_density_g/cm³": 6.2}, "site": "cell 4, site 94 (Sn2Zn), an O that was chosen at random, apart from its cell's others", "charges": [{"charge": "+2", "start": {"vacant_O_site_in_the_perfect_film": {"its_metals_(and_how_many_O_each_has)": "Sn at 1.98 Å (5 O), Zn at 2.07 Å (5 O), Sn at 2.18 Å (6 O)", "Bader_charge_e": -1.28, "electron's_potential_energy_over_the_mean_at_O_eV": -0.08}}, "search": "14 relaxations at neighbouring places, 22 NEBs and 26 saddles", "hops": [{"hop": "the vacancy moves", "saddles_on_the_way": 1, "film's_change": {"furthest_move": "O by 1.52 Å", "move_over_0.5_Å": "2 O and 4 Zn", "bonds_broken": "1 Sn–O and 5 Zn–O", "bonds_made": "3 Sn–O and 4 Zn–O"}, "saddle": {"its_unstable_mode_moves_most": "O", "moving_O's_metals": "Sn at 1.94 Å (5 O), Zn at 1.98 Å (4 O), Zn at 2.00 Å (5 O)", "atoms_within_3.5_Å_of_the_moving_O_xyz": "O 0.00 0.00 0.00; Sn 0.01 -1.49 -1.25; Zn -1.85 -0.24 0.64; Zn 1.20 1.26 0.99; O -0.45 1.61 2.08; O -1.88 -1.92 -0.48; O 2.15 1.65 -0.68; O 1.53 -0.65 -2.52; Zn -1.17 2.22 -1.73; O 2.25 -0.03 2.26; O 0.21 -2.84 1.53; O -2.89 1.40 0.55; O -1.98 -0.76 2.48; Sn 1.07 -1.54 2.72; O -1.01 -1.33 -2.93", "imaginary_wavenumber_cm⁻¹": 90}, "end": {"metals_about_the_emptied_site": "SnZn3"}, "end_over_the_start_eV": {"r²SCAN": -0.16, "HSE06": -0.23, "DD-PBE0": -0.23, "HISS": -0.2, "HSE06, relaxed": -0.23}, "barrier_eV": {"r²SCAN": 0.33, "HSE06": 0.25, "DD-PBE0": 0.26, "HISS": 0.26, "HSE06, relaxed": 0.23}, "barrier's_range_across_methods": {"eV": 0.09, "percent_of_their_mean": 36}, "zero-point_change_eV": 0.01, "rates": {"100 °C": {"prefactor_THz": 4.2, "log10_of_the_rate_per_second": {"r²SCAN": 8.2, "HSE06": 9.3, "DD-PBE0": 9.2, "HISS": 9.1, "HSE06, relaxed": 9.5}, "range_in_decades": 1.3}, "250 °C": {"prefactor_THz": 4.7, "log10_of_the_rate_per_second": {"r²SCAN": 9.5, "HSE06": 10.3, "DD-PBE0": 10.2, "HISS": 10.2, "HSE06, relaxed": 10.4}, "range_in_decades": 0.9}, "400 °C": {"prefactor_THz": 4.9, "log10_of_the_rate_per_second": {"r²SCAN": 10.2, "HSE06": 10.8, "DD-PBE0": 10.8, "HISS": 10.7, "HSE06, relaxed": 10.9}, "range_in_decades": 0.7}}}, {"hop": "the vacancy moves", "saddles_on_the_way": 1, "film's_change": {"furthest_move": "O by 1.92 Å", "move_over_0.5_Å": "4 O, 1 Zn and 1 Sn", "bonds_broken": "3 Sn–O and 3 Zn–O", "bonds_made": "3 Sn–O and 2 Zn–O"}, "saddle": {"its_unstable_mode_moves_most": "O", "moving_O's_metals": "Sn at 1.92 Å (4 O), Zn at 1.96 Å (5 O)", "atoms_within_3.5_Å_of_the_moving_O_xyz": "O 0.00 0.00 0.00; Sn -1.00 -1.26 1.04; Zn -0.94 1.59 -0.68; O -1.76 -0.01 2.43; O 0.16 2.03 -2.24; O -0.21 3.01 0.76; Zn 2.06 -1.86 -1.45; Sn 1.20 2.26 1.93; O 2.12 -0.05 -2.41; O -2.32 0.78 -2.13; Zn 2.62 1.47 -1.29; O -2.65 1.92 0.26; O 2.61 2.07 0.55; O -0.13 -2.52 2.24; O -2.00 -2.76 0.20; O 3.11 -1.49 0.22", "imaginary_wavenumber_cm⁻¹": 69}, "end": {"metals_about_the_emptied_site": "Sn3"}, "end_over_the_start_eV": {"r²SCAN": -0.03, "HSE06": -0.02, "DD-PBE0": -0.01, "HISS": 0.09, "HSE06, relaxed": -0.03}, "barrier_eV": {"r²SCAN": 0.48, "HSE06": 0.42, "DD-PBE0": 0.44, "HISS": 0.51, "HSE06, relaxed": 0.41}, "barrier's_range_across_methods": {"eV": 0.1, "percent_of_their_mean": 23}, "zero-point_change_eV": 0.0, "rates": {"100 °C": {"prefactor_THz": 8.5, "log10_of_the_rate_per_second": {"r²SCAN": 6.5, "HSE06": 7.2, "DD-PBE0": 7.0, "HISS": 6.0, "HSE06, relaxed": 7.4}, "range_in_decades": 1.4}, "250 °C": {"prefactor_THz": 9.0, "log10_of_the_rate_per_second": {"r²SCAN": 8.4, "HSE06": 8.9, "DD-PBE0": 8.8, "HISS": 8.0, "HSE06, relaxed": 9.0}, "range_in_decades": 1.0}, "400 °C": {"prefactor_THz": 9.2, "log10_of_the_rate_per_second": {"r²SCAN": 9.4, "HSE06": 9.8, "DD-PBE0": 9.7, "HISS": 9.1, "HSE06, relaxed": 9.9}, "range_in_decades": 0.8}}}, {"hop": "the vacancy moves", "saddles_on_the_way": 2, "film's_change": {"furthest_move": "O by 1.99 Å", "move_over_0.5_Å": "9 O, 1 Zn and 1 Sn", "bonds_broken": "3 Sn–O and 4 Zn–O", "bonds_made": "3 Sn–O and 3 Zn–O"}, "saddle": {"its_unstable_mode_moves_most": "O", "moving_O's_metals": "Sn at 1.90 Å (4 O), Sn at 2.15 Å (6 O)", "atoms_within_3.5_Å_of_the_moving_O_xyz": "O 0.00 0.00 0.00; Sn -0.11 0.38 1.86; Sn -0.97 0.35 -1.89; O -0.24 -1.52 -2.07; O -2.67 -0.26 -1.00; Sn 0.09 -2.82 -0.58; O 2.00 -2.11 -0.40; O -1.47 2.23 -1.36; O 0.71 -1.08 2.86; Zn 3.12 -0.36 -0.86; Zn -0.19 3.35 -0.13; O 0.89 1.89 2.66; O 0.53 0.94 -3.20", "imaginary_wavenumber_cm⁻¹": 88}, "end": {"metals_about_the_emptied_site": "Sn2Zn"}, "end_over_the_start_eV": {"r²SCAN": 1.01, "HSE06": 1.0, "DD-PBE0": 1.02, "HISS": 1.11, "HSE06, relaxed": 0.99}, "barrier_eV": {"r²SCAN": 1.26, "HSE06": 1.27, "DD-PBE0": 1.29, "HISS": 1.37, "HSE06, relaxed": 1.27}, "barrier's_range_across_methods": {"eV": 0.11, "percent_of_their_mean": 9}, "zero-point_change_eV": -0.03, "rates": {"100 °C": {"prefactor_THz": 25.0, "log10_of_the_rate_per_second": {"r²SCAN": -3.6, "HSE06": -3.8, "DD-PBE0": -4.0, "HISS": -5.2, "HSE06, relaxed": -3.7}, "range_in_decades": 1.5}, "250 °C": {"prefactor_THz": 24.0, "log10_of_the_rate_per_second": {"r²SCAN": 1.2, "HSE06": 1.1, "DD-PBE0": 1.0, "HISS": 0.1, "HSE06, relaxed": 1.2}, "range_in_decades": 1.1}, "400 °C": {"prefactor_THz": 23.0, "log10_of_the_rate_per_second": {"r²SCAN": 3.9, "HSE06": 3.8, "DD-PBE0": 3.7, "HISS": 3.1, "HSE06, relaxed": 3.9}, "range_in_decades": 0.8}}}]}, {"charge": "0", "start": {"vacant_O_site_in_the_perfect_film": {"its_metals_(and_how_many_O_each_has)": "Sn at 1.98 Å (5 O), Zn at 2.07 Å (5 O), Sn at 2.18 Å (6 O)", "Bader_charge_e": -1.28, "electron's_potential_energy_over_the_mean_at_O_eV": -0.08}, "trapped_electrons": {"of_the_highest_filled_level": "Sn with 4 O has 33% (and gains 1.02 e), Zn with 4 O has 4% (and gains 0.06 e)", "closest_of_those_metals": "Sn–Zn at 3.25 Å, against 3.36 in the perfect film"}}, "search": "15 relaxations at neighbouring places, 19 NEBs and 20 saddles", "ionising": "It can give electrons to the conduction band. In r²SCAN the lowest such way found has its top 0.67 eV over the start. That is only an upper bound, and has no rate, since the band lies well over its true edge at this k-point. That way is lower than any hop that was found at this charge, so in r²SCAN it would probably ionise first.", "hops": [{"hop": "the vacancy moves", "saddles_on_the_way": 1, "film's_change": {"furthest_move": "O by 2.39 Å", "move_over_0.5_Å": "1 O", "bonds_broken": "2 Zn–O", "bonds_made": "2 Sn–O"}, "saddle": {"its_unstable_mode_moves_most": "O", "moving_O's_metals": "Sn at 1.99 Å (5 O), Zn at 2.06 Å (4 O), Zn at 2.10 Å (5 O), Sn at 2.51 Å (5 O)", "atoms_within_3.5_Å_of_the_moving_O_xyz": "O 0.00 0.00 0.00; Sn -0.21 -1.06 -1.67; Zn 0.78 1.81 0.58; Zn -2.07 0.22 0.23; Sn 0.77 -1.16 2.09; O -0.94 1.92 1.49; O -2.17 -1.41 -0.92; O 1.64 2.13 -1.13; O 1.40 -0.53 -2.84; O -0.28 -2.89 1.47; O 0.46 -2.87 -1.52; O -2.69 -0.27 1.98", "imaginary_wavenumber_cm⁻¹": 164}, "end": {"trapped_electrons": {"of_the_highest_filled_level": "Sn with 5 O has 19% (and gains 0.78 e), Zn with 3 O has 12% (and gains 0.25 e)", "closest_of_those_metals": "Sn–Zn at 3.13 Å, against 3.65 in the perfect film"}, "metals_about_the_emptied_site": "SnZn3"}, "end_over_the_start_eV": {"r²SCAN": 0.29, "HSE06": 0.37, "DD-PBE0": 0.41, "HISS": 0.66, "HSE06, relaxed": 0.37}, "barrier_eV": {"r²SCAN": 0.94, "HSE06": 1.13, "DD-PBE0": 1.23, "HISS": 1.57, "HSE06, relaxed": 1.16}, "barrier's_range_across_methods": {"eV": 0.62, "percent_of_their_mean": 52}, "zero-point_change_eV": -0.07, "rates": {"100 °C": {"prefactor_THz": 220.0, "log10_of_the_rate_per_second": {"DD-PBE0": -2.2}}, "250 °C": {"prefactor_THz": 180.0, "log10_of_the_rate_per_second": {"DD-PBE0": 2.4}}, "400 °C": {"prefactor_THz": 160.0, "log10_of_the_rate_per_second": {"DD-PBE0": 5.0}}}, "notes": ["At the saddle, in r²SCAN, HSE06, HISS and relaxed HSE06, the highest filled level lies over the conduction edge or within 0.3 eV of it, so in a larger cell the band may take its electrons.", "At the end, in r²SCAN, the highest filled level lies over the conduction edge or within 0.3 eV of it, so in a larger cell the band may take its electrons."]}], "notes": ["The search went on past any minimum in which its electrons stayed on the same two metals, or in the same lone pair of a Sn, Sb or Ge, and counted that as its own site."]}], "note_on_the_runs": "A run of rough relaxations has up to four, with the time of all and the steps of the longest.", "run_times": ["rough r²SCAN relaxations of a search, in our DFT code, 8 runs (154 atoms): 181 to 802 s each on 4 vCPUs (AMD EPYC, Intel Xeon).", "rough r²SCAN bands, with their saddles and descents, in our DFT code, 41 runs (154 atoms): 133 to 5,900 s each on 4 vCPUs (AMD EPYC, Intel Xeon).", "r²SCAN saddle search and single point, in our DFT code, 5 runs (154 atoms): 162 to 616 s each on 8 vCPUs (AMD EPYC, Intel Xeon).", "single points in HSE06, DD-PBE0, HISS, with the search for lower states, in our DFT code, 8 runs (154 atoms): 36 to 146 s each on one H100.", "HSE06 saddle search and single point, in our DFT code, 4 runs (154 atoms): 28 to 32 s each on one H100.", "r²SCAN relaxation and single point, in our DFT code, 4 runs (154 atoms): 135 to 532 s each on 8 vCPUs (AMD EPYC, Intel Xeon).", "HSE06 relaxation and single point, in our DFT code, 4 runs (154 atoms): 20 to 22 s each on one H100.", "the whole cell's rough r²SCAN force constants, by finite differences, in our DFT code, 6 runs (154 atoms): 137 to 164 s each on one H100."]}